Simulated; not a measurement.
{"property": "nucleation of a metal on a surface: a small cluster, flat against heaped", "metal": "Mg", "atoms": 2, "substrate": "bare AlN(10-10)", "series": ["Mg clusters on bare AlN(10-10), by the number of atoms", "Clusters of 2 atoms on bare AlN(10-10), by the metal", "Clusters of 2 Mg atoms, by the substrate"], "slab": "The slab was cut from the bulk crystal, with 4 bilayers and a bare, relaxed back. The lowest 2 are held. Its cell has 96 atoms.", "method": "Plane-wave PAW DFT, with a dipole correction, a 2×2 k-mesh and 0.03 eV of Gaussian smearing, from which the energies are extrapolated to none. r²SCAN+rVV10 (cutoff 510 eV) chose the structures. PBEsol (510 eV) and rev-vdW-DF2 (510 eV) relaxed those again wherever they give a value, with no wider search. All are on r²SCAN+rVV10's lattice. HSE06+D3(BJ) (510 eV) gives single points on r²SCAN+rVV10's structures. In the DFT code each final energy had a search for lower electronic states with collinear spins, which doesn't try every magnetic order. There is no spin–orbit, zero-point or thermal term, and no vibrations were calculated. The free atom is in each method's lowest state, which needn't be the real atom's.", "search": "The learned potentials PET-MAD-S v1.6.0 and PET-OMat-S v1.0.0 (with D3) and a third one relaxed 350 random, grown and altered starts, and any that split or came within 4.3 Å of its periodic image was dropped. r²SCAN+rVV10 at 450 eV on a 1×1 k-mesh shifted off Γ began to relax 13 of their low structures, and went on with 3, of which 1 had the full settings. A potential also chose some of the relaxations' steps, but every structure here ends on DFT's own forces (at most 0.06 eV/Å, or 0.08 in the other relaxed methods).", "definitions": "A cluster is heaped if an atom sits on top of others, or stands over 1.2 Å above one and clearly further from the slab, so an upright one counts. Any other is called flat, and can be tilted, puckered or even three-dimensional. Either may be a saddle. One under which a bond of the slab has parted counts apart, as reacted. Reactions, alloying and defects weren't searched for. But for their difference, the energies are of the lower of flat and heaped, and a positive binding is a gain.", "known_errors": "This method missed our own marks against measurements. In r²SCAN+rVV10, dimers' binding on metals had a median error of 47% (0.09 eV; always guessing the measured median gives 34%), too strong in 6 of 14, with the right sign in 10 of 11 changes over 0.1 eV. Lone atoms' binding, nearly all on metals, had a median error of 26% (0.53 eV; always guessing the measured median gives 15%), too strong in 21 of 26, with the right sign in 48 of 62 changes over 0.1 eV. Whether the flat cluster of six is the lower gave the observed wetting in 50 of 59 pairs, and wrongly said 'wets' in 9 and 'does not wet' in 0, while guessing that metals alone are wetted gets 50. No nitride, silica or passivated face was among these. A search of twice the effort from another seed, on 25 random pairs of this sort, ended over 0.1 eV lower for 8 of 129 structures and as much higher for 1 (by at most 1.2 eV, or 11% of that one's binding against free atoms). It found 6 forms that the first hadn't, and missed 3. With a denser mesh (and a metal one layer thicker) or a wider sheet, the binding per atom of 12 clusters of four against free atoms moved by at most 0.09 eV (2%). Heaped less flat moved by at most 0.11 eV (10% of its mean size), but for one case whose new search missed the lowest heap, by 2.0 eV.", "doubts": ["Some of these results are doubtful; see the notes after them."], "energies_eV": {"binding per atom, against lone adatoms": {"r²SCAN+rVV10": 0.1, "PBEsol": 0.0, "HSE06+D3(BJ)": -0.02}, "binding of the last atom, against a lone adatom": {"r²SCAN+rVV10": 0.2, "PBEsol": 0.0, "HSE06+D3(BJ)": -0.03}, "energy per atom over the bulk metal": {"r²SCAN+rVV10": 0.18, "PBEsol": 0.28}, "binding per atom, against free atoms": {"r²SCAN+rVV10": 1.63, "PBEsol": 1.44, "HSE06+D3(BJ)": 1.54}}, "agreement_on_the_sign": {"binding per atom, against lone adatoms": "too close to tell, as a value is within 0.04 eV of zero"}, "changes_of_form": ["In rev-vdW-DF2 the flat cluster fell apart."], "forms_not_found": {"heaped": "Of the heaped structures that r²SCAN+rVV10 followed, 2 became flat and 2 fell apart."}, "structures_in_r²SCAN+rVV10": {"surface_cell_ang": [[10.56, 0.0], [-4.69, 8.77]], "flat": {"shape": "a line", "raised_atoms": 0, "distances_between_neighbours_ang": [3.75], "each_atom's_nearest_in_the_slab_ang": ["N 2.13, N 2.13", "N 2.30, N 2.30, Al 2.54"], "heights_over_the_clean_slab's_highest_atom_but_H_ang": [1.6, 1.48], "largest_move_of_a_slab_atom_but_H_ang": 0.27, "bader_charge_e": 2.71, "atoms'_Hirshfeld_moments_muB": [-0.2, -0.1], "moment_of_the_cell_muB": -2.0, "highest_filled_and_lowest_empty_level_on_the_mesh_from_the_vacuum_eV": [-3.32, -2.79], "binding_within_the_cluster_lifted_off_and_frozen_eV": 0.13, "binding_of_that_frozen_cluster_to_the_slab_eV": 3.14, "distance_to_its_periodic_image_ang": 6.2, "atoms_from_its_middle_ang": ["Mg -0.88 1.65 0.06", "Mg 0.88 -1.65 -0.06"], "nearest_slab_atoms_ang": ["N -2.22 1.07 -1.49", "N 0.35 2.44 -1.49", "N 2.67 -1.91 -1.49", "N 0.10 -3.28 -1.49", "Al 1.14 -2.13 -2.54", "Al -1.22 2.29 -2.47", "N 0.25 -0.46 -2.46", "Al -1.40 -0.61 -1.50", "Al 1.29 0.83 -1.50"]}}, "states_in_HSE06+D3(BJ)": {"flat": {"moment_of_the_cell_muB": -2.0, "highest_filled_and_lowest_empty_level_on_the_mesh_from_the_vacuum_eV": [-3.35, -2.66]}, "clean slab": {"band_edges_from_the_vacuum_on_a_2x2_mesh_through_Gamma_eV": [-6.3, -2.43]}}, "lone_adatom": {"binding_against_the_free_atom_eV": {"r²SCAN+rVV10": 1.53, "PBEsol": 1.44, "rev-vdW-DF2": 1.32, "HSE06+D3(BJ)": 1.56}, "in_r²SCAN+rVV10": {"each_atom's_nearest_in_the_slab_ang": ["N 2.06"], "heights_over_the_clean_slab's_highest_atom_but_H_ang": [1.82], "largest_move_of_a_slab_atom_but_H_ang": 0.28, "bader_charge_e": 0.86, "atoms'_Hirshfeld_moments_muB": [0.0], "moment_of_the_cell_muB": 0.0, "highest_filled_and_lowest_empty_level_on_the_mesh_from_the_vacuum_eV": [-4.35, -2.56]}}, "free_atom's_unpaired_electrons": {"r²SCAN+rVV10": 0.0, "PBEsol": 0.0, "rev-vdW-DF2": 0.0, "HSE06+D3(BJ)": 0.0}, "bulk_metal_cohesive_energy_eV": {"r²SCAN+rVV10": 1.82, "PBEsol": 1.72, "rev-vdW-DF2": 1.37}, "clean_slab_in_r²SCAN+rVV10": {"band_edges_from_the_vacuum_on_a_2x2_mesh_through_Gamma_eV": [-5.83, -2.68]}, "notes_on_the_results": {"doubts": ["The program questioned the state or energy of the flat cluster in r²SCAN+rVV10 (unconfirmed_state), the flat cluster in PBEsol (unconfirmed_state) and the flat cluster in HSE06+D3(BJ) (changed_filling, unconfirmed_state)."]}, "run_times": ["relaxations with a learned potential, and not DFT, 5 runs (97 to 98 atoms): 1 to 14 s each on one shared H100.", "search for a cluster's structures on the learned potential PET-MAD-S v1.6.0, 2 runs (97 to 98 atoms): 150 to 597 s each on 8 vCPUs (AMD EPYC, Intel Xeon).", "search for a cluster's structures on the learned potential PET-OMat-S v1.0.0, 2 runs (97 to 98 atoms): 97 to 368 s each on 8 vCPUs (AMD EPYC, Intel Xeon).", "r²SCAN+rVV10 points of a first look at a cluster, in the DFT code, 8 runs (97 to 98 atoms): 8 to 16 s each on one H100.", "r²SCAN+rVV10 points of a first look at a cluster (first steps chosen on PET-MAD-S v1.6.0, corrected to them), in the DFT code, 6 runs (97 to 98 atoms): 16 to 28 s each on one H100.", "r²SCAN+rVV10 points of a first look at a cluster (first steps chosen on PET-OMat-S v1.0.0, corrected to them), in the DFT code, 7 runs (97 to 98 atoms): 16 to 23 s each on one H100.", "r²SCAN+rVV10 points that relax a cluster (first steps chosen on PET-MAD-S v1.6.0, corrected to them), in the DFT code, 2 runs (98 atoms): 28 to 104 s each on one H100.", "r²SCAN+rVV10 points that relax a cluster (first steps chosen on PET-OMat-S v1.0.0, corrected to them), in the DFT code, 3 runs (97 to 98 atoms): 16 to 75 s each on one H100.", "r²SCAN+rVV10 points that relax a cluster, with the search for lower states (first steps chosen on PET-MAD-S v1.6.0, corrected to them), in the DFT code (98 atoms): 53 s on one H100.", "PBEsol points that relax a cluster, with the search for lower states (first steps chosen on PET-MAD-S v1.6.0, corrected to them), in the DFT code (98 atoms): 30 s on one H100.", "rev-vdW-DF2 points that relax a cluster, with the search for lower states (first steps chosen on PET-MAD-S v1.6.0, corrected to them), in the DFT code (98 atoms): 42 s on one H100.", "HSE06+D3(BJ) single point of a cluster on its slab, with the search for lower states, in the DFT code, 2 runs (97 to 98 atoms): 39 to 64 s each on one H100.", "r²SCAN+rVV10 single points of a cluster lifted off its slab, with the search for lower states, in the DFT code (2 atoms): 10 s on one H100.", "r²SCAN+rVV10 relaxation of a clean slab (96 atoms): 105 s on 16 vCPUs (AMD EPYC).", "test of whether clusters break a slab's bonds, on the learned potential PET-MAD-S v1.6.0 (100 atoms): 193 s on 4 vCPUs (AMD EPYC).", "test of whether clusters break a slab's bonds, on the learned potential PET-OMat-S v1.0.0 (100 atoms): 161 s on 4 vCPUs (AMD EPYC).", "drawing of a cluster's random starts, 8 runs (97 to 100 atoms): 2 to 4 s each on 4 vCPUs (AMD EPYC, Intel Xeon).", "r²SCAN+rVV10 points that relax a cluster, with the search for lower states, in the DFT code (97 atoms): 24 s on one H100.", "PBEsol relaxation of a clean slab, 2 runs (96 atoms): 12 to 35 s each on 16 vCPUs (AMD EPYC).", "PBEsol points that relax a cluster, with the search for lower states, in the DFT code (97 atoms): 13 s on one H100.", "rev-vdW-DF2 relaxation of a clean slab, 2 runs (96 atoms): 19 to 56 s each on 16 vCPUs (AMD EPYC).", "rev-vdW-DF2 points that relax a cluster, with the search for lower states, in the DFT code (97 atoms): 16 s on one H100.", "r²SCAN+rVV10 single point of a clean slab, with the search for lower states, in the DFT code (96 atoms): 53 s on 16 vCPUs (AMD EPYC).", "r²SCAN+rVV10 states of a free atom in the DFT code (1 atoms): 47 s on 8 vCPUs (AMD EPYC).", "r²SCAN+rVV10 relaxation of a bulk metal in the DFT code (2 atoms): 13 s on 8 vCPUs (AMD EPYC).", "r²SCAN+rVV10 single point of a clean slab, for its band edges, in the DFT code (96 atoms): 10 s on one H200.", "PBEsol single point of a clean slab, with the search for lower states, in the DFT code (96 atoms): 61 s on 16 vCPUs (AMD EPYC).", "PBEsol states of a free atom in the DFT code (1 atoms): 8 s on 8 vCPUs (AMD EPYC).", "PBEsol relaxation of a bulk metal in the DFT code (2 atoms): 9 s on 8 vCPUs (AMD EPYC).", "rev-vdW-DF2 single point of a clean slab, with the search for lower states, in the DFT code (96 atoms): 62 s on 16 vCPUs (AMD EPYC).", "rev-vdW-DF2 states of a free atom in the DFT code (1 atoms): 17 s on 8 vCPUs (AMD EPYC).", "rev-vdW-DF2 relaxation of a bulk metal in the DFT code (2 atoms): 11 s on 8 vCPUs (AMD EPYC).", "HSE06+D3(BJ) single point of a clean slab, with the search for lower states, in the DFT code (96 atoms): 27 s on one H200.", "HSE06+D3(BJ) states of a free atom in the DFT code (1 atoms): 50 s on 8 vCPUs (AMD EPYC 9755).", "HSE06+D3(BJ) single point of a clean slab, for its band edges, in the DFT code (96 atoms): 9 s on one H100."]}